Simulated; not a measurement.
{"property": "local vibrational modes of a defect", "host": "crystalline InGaZnO₄, with Ga and Zn ordered in rows", "formula": "InGaZnO4", "defect": "Al on a site of Zn paired with an interstitial O", "symbol": "Al_Zn–O_i", "charge": "+1", "space_group_of_the_host": "P2/m", "series": ["Local modes of an interstitial O paired with another defect, in crystalline InGaZnO₄, with Ga and Zn ordered in rows", "Local modes of Al_Zn–O_i in crystalline InGaZnO₄, with Ga and Zn ordered in rows, by charge", "Local modes of Al_Zn–O_i(+1) across hosts"], "method": "Every value is calculated by DFT, and not measured, in the plane-wave PAW program VASP 6.6.1, and is in the meta-GGA r²SCAN unless it's under another method's name. The cell has 84 sites, on the lattice of r²SCAN in our DFT code, with one mean-value k-point, a cutoff of 500 eV and the PAW files Al, Ga_d_GW, In_d, O_GW_new and Zn_GW. Its charge has a uniform background, and its forces no correction for that. Each run began with a rough one in PBEsol, from neutral atoms, whose mismatch in charge can set off a BRMIX warning there. The form and spin that it starts from were the lowest at this charge in HSE06, in a search of many sites, shapes and spins in our DFT code, on an earlier build, in which this charge is stable for some Fermi levels. That leaves out states whose carrier spreads into the host's bands. Such a search misses a lower form in about 4% of cases. r²SCAN relaxed that start, and moved each light atom (O#1 and Al#2) by ±0.02 Å along three axes. The other force constants began as the perfect supercell's in r²SCAN, with guessed springs for new bonds. Those that a local mode needs were then calculated, by further moves along it, until at least 95% of it lay along calculated moves. That analysis is by our own code. To compare methods, the screened hybrid HSE06 and the GGAs PBEsol and RPBE were each set to relax the defect in that cell, and to move it there along the highest of those modes, up to three (only the highest of a degenerate set), allowing for a small change in their shape. All keep that one lattice. Each method's own would change its values. There is no dispersion term, spin–orbit coupling, temperature or zero-point expansion of the lattice.", "lab_check": "For modes of heavier atoms, r²SCAN passed a check against 45 measured lines in semiconductors, with none in an oxide. It found no mode for one. Its harmonic values of the rest were 2.0% off on average and 9% at worst, and its changes between defects in one host were 8% off, with the right sign in 269 of the 270 that were over 3%. HSE06 was about 2% off, and PBEsol and RPBE 3 to 4% too low. Over both H and heavier atoms, 45 isotope shifts were 4.6% off. Most of the measured lines were read in abstracts, reviews and tables, and no mode in a gap of the host's bands was among them.", "known_error": "In 95 defects in oxides, nitrides and other crystals with wide gaps, a cell of about twice this size changed local modes by 0.5% on average and 2.6% at most, but for one that relaxed otherwise. A 2×2×2 k-mesh changed those of about 120 defects by 0.2% on average and 3% at most. Harder PAW files at 950 eV changed 115 defects' modes by 0.5% on average and 7% at most. Moving every atom changed three defects' by at most 0.2%. A mode near a band's edge can count as local in one cell and not in another, and one can be missed if it's weakly localised, above all in a gap, or if it lies mostly on a displaced neighbour. Under 1,000 cm⁻¹ HSE06's values, which come from its forces, are now and then rough. ", "definitions": "A local mode here lies outside the perfect crystal's phonon bands (over 1% above their top, or in a gap and 2.5% clear of them), and has at least 30% of its kinetic energy on the light atoms and their neighbours. The defect's other atoms may have modes of their own, which are given apart, and only where they were calculated and lie over 2% above the bands. The point group is that of the atoms within about 3 Å of the defect, to 0.05 Å. Modes that it makes degenerate are given as one, at their mean, since the cell's shape and its k-points can split them, and can lower the point group too. Wavenumbers are harmonic unless they're called anharmonic, and are for each element's commonest isotope. Whether a mode shows in infrared absorption or Raman scattering isn't calculated. A light atom's force constants and own wavenumbers are with every other atom held, along its three principal axes, and aren't lines of a spectrum. Its quartiles are those of the wavenumbers among which its kinetic energy along that axis is shared once all atoms move. Inside the host's bands these are rough, since they rest mostly on the perfect crystal's force constants, and are no sharp lines. A small v is a vacancy.", "notes": ["In the run with a net spin of 2 μB the energy stopped changing before the density was self-consistent, so that energy is rough."], "structure_in_r²SCAN": {"shape": "One Al lies on a 5-fold site of Zn, with 5 O at 1.82 to 1.90 Å. One O lies 0.78 Å from a 4-fold site of O, with 1 O at 1.45 Å, 1 Ga at 1.87 Å and 1 Al at 1.90 Å. Those two atoms are 1.90 Å apart. Of the host's other atoms, these have drawn apart: Ga–O from 1.89 to 2.74 Å.", "point_group": "C1", "atoms_Å": {"O#1": "0.000 0.000 0.000", "Al#2": "-0.359 0.329 -1.839", "O#3": "-0.908 0.684 0.899", "O#4": "-0.363 2.116 -1.514", "O#5": "1.260 -0.507 -1.829", "O#6": "-0.469 0.353 -3.667", "O#7": "-1.995 -0.520 -1.591", "Ga#8": "1.454 -0.705 0.935", "O#9": "2.877 0.302 0.385", "O#10": "2.857 2.244 -1.452", "O#11": "1.352 -2.492 0.498", "O#12": "1.231 -0.546 2.749"}, "largest_force_left_eV/Å": 0.005}, "electrons_in_r²SCAN": {"net_spin_μB": 0, "least_gap_within_one_spin_at_the_k_point_eV": 2.92, "energies_of_other_net_spins_above_it_unrelaxed_eV": {"2 μB": 2.91}}, "top_of_the_host's_phonon_bands_in_r²SCAN": "697 cm⁻¹, from the force constants of a perfect cell of 168 sites. Those lack the long-range field of the longest longitudinal optical waves, which may lie higher, or in a gap. Without that field a gap among the optical bands can also close, and a mode in it then isn't listed.", "local_modes": [{"r²SCAN_wavenumber_cm⁻¹": 952, "degeneracy": 1, "lies": "37% above the host's phonon bands", "motion": "It mainly stretches O#3–O#1.", "shares_of_its_kinetic_energy": {"O#1": 0.52, "O#3": 0.47}, "moves_for_a_longest_of_1": {"O#1": "0.71 -0.50 -0.50", "Al#2": "0.04 -0.03 0.03", "O#3": "-0.54 0.56 0.54", "O#5": "-0.04 0.03 0.03"}, "changes_of_bonds_with_those_moves": {"O#1–O#3": 1.93, "O#1–Ga#8": -0.52, "O#1–Al#2": -0.3}, "isotopes_in_r²SCAN": [{"change": "¹⁸O in place of ¹⁶O at O#1", "wavenumber_cm⁻¹": 925, "shift_cm⁻¹": -27.5}, {"change": "¹⁸O in place of ¹⁶O at O#3", "wavenumber_cm⁻¹": 927, "shift_cm⁻¹": -24.7}], "by_method_cm⁻¹": {"r²SCAN": 952, "HSE06": 1074, "PBEsol": 922, "RPBE": 910}, "methods'_range_as_%_of_their_mean": 17.0}, {"r²SCAN_wavenumber_cm⁻¹": 732, "degeneracy": 1, "lies": "5% above the host's phonon bands, but so near them that the longest longitudinal optical waves, which the cell lacks, may reach it", "motion": "O#1 moves to and fro between Ga#8 and Al#2, lengthening one distance as it shortens the other: an asymmetric stretch.", "shares_of_its_kinetic_energy": {"O#1": 0.38, "O#5": 0.28, "Al#2": 0.07, "O#4": 0.05, "O#7": 0.02, "Ga#8": 0.02}, "moves_for_a_longest_of_1": {"O#1": "0.54 -0.27 0.79", "Al#2": "-0.29 0.08 -0.12", "O#3": "0.04 0.00 -0.08", "O#4": "0.13 0.34 -0.02", "O#5": "0.85 -0.08 -0.05", "O#6": "0.01 0.02 -0.20", "O#7": "-0.21 -0.12 -0.04", "Ga#8": "-0.10 0.02 -0.04", "O#9": "-0.03 -0.01 -0.07", "O#10": "0.06 -0.11 0.01", "O#11": "-0.02 0.18 0.03", "O#12": "0.03 -0.01 -0.21"}, "changes_of_bonds_with_those_moves": {"O#1–Ga#8": -1.03, "O#1–Al#2": 1.11, "Al#2–O#4": 0.28, "Al#2–O#5": 1.09}, "isotopes_in_r²SCAN": [{"change": "¹⁸O in place of ¹⁶O at O#1", "wavenumber_cm⁻¹": 724, "shift_cm⁻¹": -7.2}, {"change": "¹⁸O in place of ¹⁶O at O#5", "wavenumber_cm⁻¹": 726, "shift_cm⁻¹": -6.0}], "by_method_cm⁻¹": {"r²SCAN": 732, "HSE06": 731, "PBEsol": 711, "RPBE": 724}, "methods'_range_as_%_of_their_mean": 2.8}, {"r²SCAN_wavenumber_cm⁻¹": 718, "degeneracy": 1, "lies": "3% above the host's phonon bands, but so near them that the longest longitudinal optical waves, which the cell lacks, may reach it", "shares_of_its_kinetic_energy": {"O#12": 0.17, "O#9": 0.16, "O#1": 0.14, "O#5": 0.1, "O#6": 0.1, "O#11": 0.07, "Al#2": 0.07}, "moves_for_a_longest_of_1": {"O#1": "0.54 -0.27 0.69", "Al#2": "0.13 0.00 -0.47", "O#3": "-0.03 -0.28 -0.16", "O#4": "-0.07 0.01 0.01", "O#5": "-0.78 -0.05 0.12", "O#6": "0.07 -0.08 0.75", "O#7": "-0.06 0.00 -0.01", "Ga#8": "0.04 0.05 0.01", "O#9": "-0.79 -0.46 0.35", "O#10": "-0.13 0.16 -0.05", "O#11": "-0.25 0.59 0.11", "O#12": "0.09 -0.06 -0.99"}, "changes_of_bonds_with_those_moves": {"O#1–O#3": -0.17, "O#1–Ga#8": -0.85, "O#1–Al#2": 1.25, "Al#2–O#4": 0.1, "Al#2–O#5": -0.79, "Al#2–O#6": -1.22, "Al#2–O#7": 0.24}, "isotopes_in_r²SCAN": [{"change": "¹⁸O in place of ¹⁶O at O#1", "wavenumber_cm⁻¹": 712, "shift_cm⁻¹": -5.9}], "by_method_cm⁻¹": {"r²SCAN": 718, "HSE06": 718, "PBEsol": 694, "RPBE": 708}, "methods'_range_as_%_of_their_mean": 3.4}, {"r²SCAN_wavenumber_cm⁻¹": 706, "degeneracy": 1, "lies": "1% above the host's phonon bands, but so near them that the longest longitudinal optical waves, which the cell lacks, may reach it", "motion": "It's mostly a motion of other atoms, with under a tenth of its kinetic energy on O#1 and Al#2.", "shares_of_its_kinetic_energy": {"O#4": 0.2, "O#11": 0.09, "O#10": 0.08, "O#12": 0.07, "Al#2": 0.07, "O#3": 0.04, "O#1": 0.03, "O#9": 0.03, "Ga#8": 0.03, "O#5": 0.03}, "moves_for_a_longest_of_1": {"O#1": "0.17 -0.05 0.36", "Al#2": "0.14 -0.42 -0.02", "O#3": "0.28 0.27 -0.16", "O#4": "0.20 0.98 0.07", "O#5": "-0.36 0.03 0.04", "O#6": "0.00 0.04 -0.27", "O#7": "-0.26 -0.01 -0.03", "Ga#8": "0.03 0.14 -0.12", "O#9": "-0.31 -0.14 0.20", "O#10": "-0.30 0.54 0.00", "O#11": "0.19 -0.65 -0.10", "O#12": "-0.07 0.07 0.60"}, "changes_of_bonds_with_those_moves": {"O#1–O#3": -0.25, "O#1–Ga#8": -0.42, "O#1–Al#2": 0.31, "Al#2–O#4": 1.39, "Al#2–O#5": -0.65, "Al#2–O#6": 0.27, "Al#2–O#7": 0.16}, "isotopes_in_r²SCAN": [{"change": "¹⁸O in place of ¹⁶O at O#1", "no_value": "It then mixes with other modes, or no longer counts as local."}, {"change": "¹⁸O in place of ¹⁶O at O#4", "no_value": "It then mixes with other modes, or no longer counts as local."}]}], "light_atoms_in_r²SCAN": [{"atom": "O#1", "neighbours_Å": {"O#3": 1.449, "Ga#8": 1.867, "Al#2": 1.903}, "principal_axes": [{"axis": "0.82 -0.54 -0.20", "force_constant_eV/Å²": 32.8, "own_wavenumber_cm⁻¹": 747, "quartiles_cm⁻¹": [410, 730, 950]}, {"axis": "0.21 -0.03 0.98", "force_constant_eV/Å²": 23.8, "own_wavenumber_cm⁻¹": 636, "quartiles_cm⁻¹": [440, 710, 730]}, {"axis": "-0.53 -0.84 0.09", "force_constant_eV/Å²": 3.59, "own_wavenumber_cm⁻¹": 247, "quartiles_cm⁻¹": [190, 220, 250]}]}, {"atom": "Al#2", "neighbours_Å": {"O#4": 1.817, "O#5": 1.822, "O#6": 1.831, "O#7": 1.86, "O#1": 1.903}, "principal_axes": [{"axis": "-0.61 0.79 -0.10", "force_constant_eV/Å²": 23.6, "own_wavenumber_cm⁻¹": 488, "quartiles_cm⁻¹": [350, 410, 610]}, {"axis": "-0.34 -0.37 -0.86", "force_constant_eV/Å²": 22.5, "own_wavenumber_cm⁻¹": 476, "quartiles_cm⁻¹": [380, 430, 580]}, {"axis": "0.72 0.49 -0.49", "force_constant_eV/Å²": 20.9, "own_wavenumber_cm⁻¹": 459, "quartiles_cm⁻¹": [380, 430, 510]}]}], "bonds_by_method_Å": {"O#1–O#3": {"r²SCAN": 1.449, "HSE06": 1.415, "PBEsol": 1.447, "RPBE": 1.46}, "mean from Al#2 to O#4, O#5, O#6 and O#7": {"r²SCAN": 1.833, "HSE06": 1.834, "PBEsol": 1.841, "RPBE": 1.831}}, "host_crystal": {"primitive_cell_Å": ["6.6346 0.0248 0.0275", "-1.6479 2.8543 0.0000", "1.6985 0.9806 8.6074"], "supercell_matrices": {"84 sites": [[1, 2, -1], [0, -2, -1], [-1, 2, 0]]}}, "run_times": ["r²SCAN relaxation, force constants and local modes, in VASP, in the small cell (85 atoms): 12,461 s on 16 vCPUs (Intel Xeon).", "HSE06 relaxation and displacements, in VASP, in the small cell (85 atoms): 5,516 s on 32 vCPUs (AMD EPYC).", "PBEsol relaxation and displacements, in VASP, in the small cell (85 atoms): 725 s on 16 vCPUs (Intel Xeon).", "RPBE relaxation and displacements, in VASP, in the small cell (85 atoms): 924 s on 16 vCPUs (AMD EPYC).", "r²SCAN single point at another spin, in VASP, in the small cell (85 atoms): 506 s on 16 vCPUs (AMD EPYC)."]}